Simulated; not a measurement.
{"reaction": "TaBr5 + AlH3 → TaHBr4 + AlH2Br", "what": "Exchange of ligands in the gas: Br on Ta changes places with H on the Al of AlH3.", "about": "One reaction of two uncharged molecules in the gas. The first is a precursor for atomic layer or chemical vapour deposition, a fragment of one or the product of its earlier exchanges, and the other a co-reactant, etchant, by-product or radical that it may meet. Such reactions run where doses overlap, and are only analogues of those on a surface. The reaction was listed by rule, so the same pair may react faster in another way, and its molecules may never have been made. Each is taken as a monomer, though some, such as BH3 and many of Al's, dimerise. Formulas show which atoms are joined, and no multiple bonds.", "method": {"program": "PySCF 2.15.1, in Gaussian basis sets with density fitting. Elements beyond Kr have scalar-relativistic core potentials, and lighter ones no relativity.", "search": "The learned potential OrbMol-v2 searched each molecule's shapes, conformers and spins. It sought the path from random guesses with the bonds half made, and by drawing the free molecules together, and followed each saddle down on both sides. Isomers of one complex are taken to interconvert freely.", "structures": "The lowest few forms of each molecule and the lowest path's saddles were relaxed in ωB97X-D3(BJ), in def2-TZVP with def2-SVP on C and H. So were that path's intermediates, and the reactants' complex and the deepest one where the potential binds them by over 34 kJ/mol, in one whole spin. That functional also gave the harmonic vibrations (by finite differences), the dipoles, the Mayer bond orders and the Hirshfeld charges, whose free atoms are spherical, spin-restricted Hartree–Fock ones.", "energies": "Single points on those structures in def2-TZVPD, with no counterpoise correction. ωB97M-V is the main method, and each molecule has the spin that is lowest in it. Open shells are unrestricted, and so is a singlet saddle, pair's complex or molecule with a partly filled d shell, where ωB97X-D3(BJ) finds that lower. Those states were tested for stability only in that functional, from which the others start. The d⁰ molecules of Cr, Ru and Os were tested too, unless a doubt says otherwise, but are taken as open shells only where all four functionals prefer that by 8 kJ/mol or more, since exact exchange favours it. Other singlet molecules are restricted and untested. r²SCAN has no exact exchange, and usually puts barriers too low. Spin–orbit coupling is left out, but for the levels of free O, OH and halogen atoms, which are from separate first-order PBE0 runs in our DFT code.", "CCSD(T)": "On restricted Hartree–Fock orbitals with a frozen core, in def2-TZVPP, plus MP2's change on going to def2-QZVPP. It isn't extrapolated to a complete basis. Transition metals' outer s and p shells, and the d shells of Ga to Br and In to I, are correlated in these valence bases with no counterpoise correction, which overbinds their saddles and complexes (by up to 26 kJ/mol, or 39%, in a few tests in MP2).", "thermal_terms": "Ideal gases at 1 bar, of rigid rotors with unscaled harmonic vibrations, each in one conformer. The entropy of modes under about 100 cm⁻¹ is damped by Grimme's formula. All the methods share these terms.", "rates": "Transition-state theory from the free reactants over each saddle, with Eckart's tunnelling. That is in series with their meeting, as hard spheres 5 Å across, and with the products' parting, by detailed balance with such a meeting (or for a single product, with its falling apart at kT/h). They're forward rates, in the limit of high pressure, with any complex in a steady state. An error of 10 kJ/mol changes one eightfold at 300 °C. The shared entropies' error can be tenfold too, and isn't in the spread."}, "known_errors": ["Against measurements on small molecules, ωB97M-V missed three of our five marks. Its reaction enthalpies are off by 7 kJ/mol on average (8%) in 27 cases with no transition metal, which passed, and by 20 (24%) in 14 with one, which missed. Its 16 rates of abstraction are off threefold on average, which passed. Its 12 other rates are off twentyfold, and their changes between like cases by 106%, which missed. The worst are its only two of transition metals: Ti(NMe2)4 with NH3 is ten million times too slow, for no known reason, and Fe(CO)4 with H2, which changes spin, 20,000 times too fast. Its 20 activation energies are off by 7 kJ/mol (42%), which missed. In that order CCSD(T), which lacks that Ti case, is off by 6%, 16%, elevenfold, eightfold and 21%. Four more cases have no calculated rate. Nearly all the rates are of silanes and germanes, and none is of Mo, W, Ru, Rh or Ir, nor of an exchange between centres, a silylation, an addition to an oxo or a transfer of O.", "In 47 random cases with a rate, most of them small, a separate search from other random starts gave one over ten times higher in 1 (2%), by 300,000 times, and over ten times lower in 2.", "DFT refines only the potential's lowest saddle for a stage, unless that fails. "], "molecules": {"TaBr5": {"spin": "singlet", "reacting_bonds": ["Ta–Br 2.46 Å, order 1.15"], "charges_e": ["Ta +0.48"], "dipole_D": 0.01, "symmetry_number": 6}, "AlH3": {"spin": "singlet", "reacting_bonds": ["Al–H 1.59 Å, order 0.95"], "charges_e": ["Al +0.49"], "dipole_D": 0.0, "symmetry_number": 6}, "TaHBr4": {"spin": "singlet", "reacting_bonds": ["Ta–H 1.72 Å, order 0.95"], "charges_e": ["Ta +0.47"], "dipole_D": 0.52, "symmetry_number": 2}, "AlH2Br": {"spin": "singlet", "reacting_bonds": ["Al–Br 2.25 Å, order 1.18"], "charges_e": ["Al +0.49"], "dipole_D": 1.27, "symmetry_number": 2}}, "reaction_enthalpy_at_298_K_kJ_mol": {"ωB97M-V": -54.0, "PW6B95-D3(BJ)": -43.1, "PBE0-D3(BJ)": -47.5, "r²SCAN-D4": -46.6, "CCSD(T)": -47.9, "range": "10.9 kJ/mol, 23% of their mean size", "signs": "agree"}, "of_which_zero_point_kJ_mol": 6.9, "reaction_entropy_at_298_K_J_mol_K": 29.0, "ωB97M-V_reaction_free_energy_at_1_bar_kJ_mol": {"100 °C": -65.0, "200 °C": -68.1, "300 °C": -71.1, "400 °C": -74.2}, "paths": [{"whole_spin": "singlet", "tries": 64, "path": "The lowest found. A lower one may exist.", "stages": [{"no_barrier": "On the potential the free reactants can fall together into an intermediate with both the old and the new bonds with no barrier. ωB97X-D3(BJ) single points at 25 places on that approach, from +2 to -167 kJ/mol over those molecules in their lowest spins, show none over 4 kJ/mol, though one between two of them wouldn't show, and that functional and basis tend to bind more than ωB97M-V does."}, {"saddle_between": "an intermediate with both the old and the new bonds and the products' complex, by descents in DFT", "imaginary_mode_cm-1": "142i", "enthalpy_over_the_free_reactants_at_298_K_kJ_mol": {"ωB97M-V": -100.7, "PW6B95-D3(BJ)": -108.1, "PBE0-D3(BJ)": -105.5, "r²SCAN-D4": -95.9, "CCSD(T)": -101.6, "range": "12.2 kJ/mol, 12% of their mean size", "signs": "agree"}, "of_which_zero_point_kJ_mol": 12.7, "entropy_at_298_K_J_mol_K": -152.3, "parting": ["Ta–Br 2.72 Å, order 0.55", "Al–H 1.88 Å, order 0.24"], "forming": ["Ta–H 1.79 Å, order 0.67", "Al–Br 2.39 Å, order 0.71"], "other_bonds_between_the_two": ["Ta–Al 3.12 Å, order 0.20", "Br–Al 2.77 Å, order 0.30"], "charge_on_the_first_reactants_atoms_e": 0.1, "structure_Å": "Ta 0.00 0.00 0.00; Br 0.09 2.45 0.60; Br -0.81 -1.98 -1.14; Br -1.19 -0.48 2.04; Br 2.33 -0.52 0.47; Br 1.02 0.78 -2.40; Al -0.83 2.24 -2.01; H -1.30 0.74 -0.97; H -2.19 1.83 -2.70; H -0.32 3.73 -2.13"}], "lowest_complexes_found": [{"what": "the products' complex", "enthalpy_over_the_free_reactants_at_298_K_kJ_mol": {"ωB97M-V": -167.8, "PW6B95-D3(BJ)": -165.6, "PBE0-D3(BJ)": -168.0, "r²SCAN-D4": -157.4, "range": "10.6 kJ/mol, 6% of their mean size", "signs": "agree"}, "entropy_at_298_K_J_mol_K": -139.0, "parting": ["Ta–Br 4.60 Å, order 0.00", "Al–H 2.30 Å, order 0.06"], "forming": ["Ta–H 1.75 Å, order 0.87", "Al–Br 2.26 Å, order 1.15"], "other_bonds_between_the_two": ["Ta–Al 2.95 Å, order 0.28", "Ta–H 1.87 Å, order 0.51", "Br–Al 2.40 Å, order 0.69"], "charge_on_the_first_reactants_atoms_e": -0.01}, {"what": "an intermediate with both the old and the new bonds", "enthalpy_over_the_free_reactants_at_298_K_kJ_mol": {"ωB97M-V": -131.4, "PW6B95-D3(BJ)": -138.2, "PBE0-D3(BJ)": -135.8, "r²SCAN-D4": -129.4, "range": "8.8 kJ/mol, 7% of their mean size", "signs": "agree"}, "entropy_at_298_K_J_mol_K": -146.6, "parting": ["Ta–Br 2.69 Å, order 0.57", "Al–H 1.70 Å, order 0.39"], "forming": ["Ta–H 1.88 Å, order 0.50", "Al–Br 2.40 Å, order 0.68"], "other_bonds_between_the_two": ["Ta–Al 3.10 Å, order 0.20"], "charge_on_the_first_reactants_atoms_e": 0.09}]}], "rates": {"°C": [100, 200, 300, 400], "log10_rate_constant_cm3_per_molecule_and_s": {"ωB97M-V": [-9.4, -9.3, -9.3, -9.3], "PW6B95-D3(BJ)": [-9.4, -9.3, -9.3, -9.3], "PBE0-D3(BJ)": [-9.4, -9.3, -9.3, -9.3], "r²SCAN-D4": [-9.4, -9.3, -9.3, -9.3], "CCSD(T)": [-9.4, -9.3, -9.3, -9.3], "range": [0.0, 0.0, 0.0, 0.0]}, "ωB97M-V_log10_chance_per_collision": [0.0, 0.0, 0.0, 0.0], "ωB97M-V_limited_at_300_°C_by": "the reactants' meeting, so this is only a ceiling, and the need to line up can make the real rate far lower", "ωB97M-V_tunnelling_factor_at_the_highest_saddle": [1.0, 1.0, 1.0, 1.0]}, "doubts": ["Some of these results are doubtful; see the notes after them."], "notes_on_the_results": {"doubts": ["Its highest saddle lies below the free reactants in electronic energy, where transition-state theory overstates the rate."]}, "run_times": ["search over shapes, conformers and spins, with the learned potential OrbMol-v2, 4 runs (4 to 6 atoms): 13 to 25 s each on 4 vCPUs (AMD EPYC, Intel Xeon).", "ωB97X-D3(BJ) relaxations and vibrations, and single points in four functionals, in PySCF, 2 runs (6 atoms): 645 to 1,615 s each on 8 vCPUs (AMD EPYC).", "ωB97X-D3(BJ) relaxations and vibrations, and single points in four functionals, in PySCF, 2 runs (4 atoms): 15 to 61 s each on 4 vCPUs (AMD EPYC).", "search for a reaction's path, with the learned potential OrbMol-v2 (10 atoms): 202 s on 16 vCPUs (AMD EPYC).", "ωB97X-D3(BJ) single points along a path, in PySCF (10 atoms): 666 s on 16 vCPUs (AMD EPYC).", "ωB97X-D3(BJ) saddle search and vibrations, and single points in four functionals, in PySCF (10 atoms): 3,594 s on 16 vCPUs (Intel Xeon).", "ωB97X-D3(BJ) relaxation of a complex, its vibrations, and single points in four functionals, in PySCF, 2 runs (10 atoms): 1,583 to 2,620 s each on 16 vCPUs (AMD EPYC, Intel Xeon).", "CCSD(T) in a triple-zeta basis, and MP2 in that and a quadruple-zeta one, in PySCF, 2 runs (6 to 10 atoms): 2,667 to 4,193 s each on 32 vCPUs (AMD EPYC).", "CCSD(T) in a triple-zeta basis, and MP2 in that and a quadruple-zeta one, in PySCF, 2 runs (4 atoms): 7 to 25 s each on 4 vCPUs (AMD EPYC).", "CCSD(T) in a triple-zeta basis, and MP2 in that and a quadruple-zeta one, in PySCF (6 atoms): 1,261 s on 16 vCPUs (AMD EPYC)."]}